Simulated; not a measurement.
{"material": "P4₂/mnm TiO₂(101) on I4₁/a BaMoO₄(101)", "family": "junctions of semiconductors and insulators", "design": {"substrate": "BaMoO4", "film": "TiO2", "fit": 1}, "method": "One abrupt interface between two stoichiometric slabs in vacuum, at 0 K, with the film strained to the substrate. Indices are on the axes of each space group's standard setting. Each crystal was relaxed beforehand in r²SCAN+rVV10 in VASP. The learned potential PET-MAD ranked its faces and endings, and with D3 chose the arrangement, and but for magnetic metals and some other magnets set the film's thinning and inner displacements and each slab's far face, which DFT holds as they are. r²SCAN+rVV10 in our DFT code (PAW, 480 eV, dipole correction) relaxed up to 6 Å on each side of the interface, and the same atoms of each slab alone, for up to three pairs of endings. The values are those of the pair with the highest work of separation less the cost of its two cuts, which is the potential's. Band edges are those of the unstrained bulk crystals in HSE06, plus any spin–orbit shift from r²SCAN in VASP, lined up by the atoms' potentials in each slab's middle, and followed to the interface along any field there.", "check_against_measurements": {"summary": "The valence offsets were compared with published measurements on 103 pairs, whatever face was measured, and the conduction offsets on 40, many of them derived from measured gaps. They were 0.91 and 0.93 eV off (root mean square). Half of the valence offsets were within 0.38 eV, but 19 missed by over 1 eV, and the worst by 3.9 eV. Sorted afterwards, those with a face that is said to be made neutral by a partly filled plane, or with a warning of a field, did no better than predicting no change, and those with a gap of over 6 eV were about 1.2 eV off. The work and the dipole are unchecked. About a fifth of the library was added after this comparison: most of its magnets, ordered alloys and semimetals, every crystal of over 24 atoms, and those with Pr, Nd or a noble gas.", "properties": {"valence offset": {"bar": "missed, with a mean error in a change of 0.92 eV, against a bar of 0.35 and 1.76 for predicting no change", "least_change_taken_as_resolved": "0.95 eV"}, "conduction offset": {"bar": "missed, with a mean error in a change of 0.70 eV, against a bar of 0.35 and 1.42 for predicting no change", "least_change_taken_as_resolved": "0.95 eV"}}}, "known_limit": "Our DFT code often warns that a k-mesh, which is shifted off Γ, lacks the crystal's symmetry. For 107 bulk crystals with that warning, the HSE06 gaps were within 0.1 eV of VASP's. Its effect on the slabs is untested.", "warnings": ["Nothing tests whether the two crystals would react, or whether this interface could be grown. Other faces, endings or oxygen contents can give very different values."], "caution": "Some of these results are doubtful; see the notes after them.", "substrate": {"formula": "BaMoO4", "space_group": "I4_1/a", "lattice_lengths_A": [5.588, 5.588, 12.626], "face": "(101)", "cells_in_the_ending": 1, "outer_planes_before_relaxing": "BaO, O at 0.5 Å, O at 1.0 Å, MoO at 1.4 Å", "hse06_gap_eV": 5.52, "r2scan_rvv10_gap_without_spin_orbit_coupling_eV": 4.45, "spin_orbit_coupling_included": true, "bare_ionisation_energy_eV": 6.6, "bare_electron_affinity_eV": 1.08}, "film": {"formula": "TiO2", "space_group": "P4_2/mnm", "lattice_lengths_A": [4.587, 4.587, 2.957], "face": "(101)", "cells_in_the_ending": 1, "outer_planes_before_relaxing": "O₂, Ti₂ at 0.8 Å, O₂ at 1.5 Å, O₂ at 2.5 Å", "note": "The lattice lengths are the unstrained crystal's, and the bare levels the strained film's.", "hse06_gap_eV": 3.37, "r2scan_rvv10_gap_without_spin_orbit_coupling_eV": 2.21, "spin_orbit_coupling_included": false, "bare_ionisation_energy_eV": 7.49, "bare_electron_affinity_eV": 4.12}, "fit": "3 cells of TiO₂(101) on 2 of BaMoO₄(101), with [10-1] along [010], in 77.2 Å² and 240 atoms; the film is strained by +2.4% and +0.3% in the plane and −0.8% along its normal", "values": {"valence_offset_eV": 1.37, "conduction_offset_eV": -0.78, "work_of_separation_J_per_m2": 0.85, "shortest_distance_across_A": 1.94, "interface_dipole_eV": 2.26, "alignment": "straddling (type I), with the lower conduction edge in TiO₂ and the higher valence edge in TiO₂"}, "standard_errors": {}, "definitions": {"valence_offset_eV": "The film's valence edge less the substrate's.", "conduction_offset_eV": "The film's conduction edge less the substrate's.", "work_of_separation_J_per_m2": "The energy to part the interface into two relaxed slabs, with the film still strained.", "shortest_distance_across_A": "The shortest distance between an atom of the substrate and one of the film.", "interface_dipole_eV": "How far joining raises the film's levels against the substrate's, from where a common vacuum level puts them."}, "search": ["the learned potential PET-MAD, with D3's dispersion, relaxed 32 placings, and has a work of separation of 0.86 J/m² for this one", "BaMoO₄ ends, before relaxing and in one cell of its face, in BaO, O at 0.5 Å, O at 1.0 Å, MoO at 1.4 Å", "TiO₂ ends, before relaxing and in one cell of its face, in O₂, Ti₂ at 0.8 Å, O₂ at 1.5 Å, O₂ at 2.5 Å"], "other_endings": [], "bonding": "shortest distance across 1.94 Å (Ti–O, the film's atom first); contacts within 1.17 times their covalent radii and 0.7 Å of both atoms' shortest: Ti–O 3.9 per nm² at 1.94–2.00 Å, O–Mo 2.6 per nm² at 2.18–2.34 Å, O–Ba 5.2 per nm² at 2.63–2.72 Å", "structure": {"cell_A": [[5.588, 0.0, 0.0], [0.0, 13.807, 0.0], [0.0, 0.0, 53.76]], "symbols": "Ba O O O Mo O O Mo O O O Ba Ba O O O Mo O O Mo O O O Ba Ba O O O Mo O O Mo O O O Ba Ba O O O Mo O O Mo O O O Ba Ba O O O Mo O O Mo O O O Ba Ba O O O Mo O O Mo O O O Ba Ba O O O Mo O O Mo O O O Ba Ba O O O Mo O O Mo O O O Ba O O Ti Ti O O O O Ti Ti O O O O Ti Ti O O O O Ti Ti O O O O Ti Ti O O O O Ti Ti O O O O Ti Ti O O O O Ti Ti O O O O Ti Ti O O O O Ti Ti O O O O Ti Ti O O O O Ti Ti O O O O Ti Ti O O O O Ti Ti O O O O Ti Ti O O O O Ti Ti O O O O Ti Ti O O O O Ti Ti O O O O Ti Ti O O O O Ti Ti O O O O Ti Ti O O O O Ti Ti O O O O Ti Ti O O O O Ti Ti O O", "substrate_atoms": 96, "positions_from_the_learned_potential_A": [[2.87, 1.94, 7.33], [1.74, 6.78, 7.2], [3.39, 4.45, 7.5], [0.62, 3.23, 8.07], [2.85, 5.93, 8.28], [1.46, 0.1, 8.54], [4.24, 1.82, 9.53], [0.0, 2.98, 9.69], [2.1, 5.57, 9.85], [4.93, 4.43, 10.47], [1.33, 2.36, 10.7], [2.8, 0.08, 10.97], [2.79, 4.14, 12.24], [4.29, 1.88, 12.48], [3.49, 6.72, 12.73], [0.69, 5.65, 13.21], [0.0, 1.25, 13.52], [1.3, 2.44, 13.75], [4.29, 4.08, 14.56], [0.0, 5.27, 14.79], [4.9, 0.87, 15.11], [4.9, 6.7, 15.58], [1.3, 4.64, 15.83], [2.79, 2.38, 16.07], [2.79, 6.4, 17.35], [4.29, 4.14, 17.59], [0.69, 2.08, 17.84], [3.49, 1.01, 18.32], [0.0, 3.51, 18.63], [1.3, 4.7, 18.86], [4.29, 6.34, 19.67], [2.79, 0.62, 19.9], [4.9, 3.13, 20.22], [2.1, 2.06, 20.69], [1.3, 6.9, 20.94], [2.79, 4.64, 21.18], [5.51, 1.72, 22.62], [4.22, 6.12, 22.9], [0.72, 4.15, 22.89], [3.9, 2.35, 24.96], [0.15, 5.62, 23.71], [4.33, 13.47, 23.76], [1.23, 1.93, 25.2], [2.65, 2.28, 26.17], [5.45, 5.35, 25.41], [2.56, 4.14, 26.65], [2.86, 0.52, 26.89], [0.14, 13.27, 25.97], [0.08, 8.84, 7.33], [4.53, 13.68, 7.2], [0.6, 11.35, 7.5], [3.41, 10.13, 8.07], [0.05, 12.84, 8.28], [4.26, 7.01, 8.54], [1.45, 8.73, 9.53], [2.79, 9.88, 9.69], [4.89, 12.48, 9.85], [2.14, 11.34, 10.47], [4.12, 9.27, 10.7], [0.01, 6.99, 10.97], [0.0, 11.04, 12.24], [1.5, 8.78, 12.48], [0.69, 13.62, 12.73], [3.49, 12.55, 13.21], [2.79, 8.15, 13.52], [4.09, 9.34, 13.75], [1.5, 10.98, 14.56], [2.79, 12.17, 14.79], [2.1, 7.77, 15.11], [2.1, 13.6, 15.58], [4.09, 11.54, 15.83], [0.0, 9.28, 16.07], [0.0, 13.3, 17.35], [1.5, 11.04, 17.59], [3.49, 8.98, 17.84], [0.69, 7.91, 18.32], [2.79, 10.41, 18.63], [4.09, 11.6, 18.86], [1.5, 13.24, 19.67], [0.0, 7.53, 19.9], [2.1, 10.03, 20.22], [4.9, 8.96, 20.69], [4.09, 13.8, 20.94], [0.0, 11.55, 21.18], [2.94, 8.59, 22.49], [1.5, 13.49, 22.88], [3.13, 11.18, 22.46], [0.13, 10.74, 23.85], [2.83, 12.54, 23.56], [1.53, 6.7, 23.6], [4.82, 8.2, 24.65], [0.29, 9.53, 25.12], [2.37, 11.98, 25.14], [5.42, 10.2, 26.72], [1.95, 8.97, 25.11], [2.99, 6.52, 25.83], [3.82, 0.7, 46.56], [1.03, 0.4, 46.56], [2.48, 13.44, 45.77], [5.27, 1.46, 45.77], [1.35, 2.63, 45.13], [4.15, 3.08, 45.13], [5.41, 0.76, 44.11], [2.62, 0.34, 44.11], [4.22, 13.09, 43.43], [1.43, 1.82, 43.43], [2.96, 2.63, 42.66], [0.16, 3.07, 42.65], [1.45, 0.81, 41.68], [4.24, 0.3, 41.68], [0.18, 13.21, 40.93], [2.97, 1.7, 40.92], [4.55, 2.6, 40.18], [1.76, 3.1, 40.18], [3.03, 0.81, 39.2], [0.23, 0.3, 39.2], [1.82, 13.21, 38.46], [4.61, 1.7, 38.46], [0.6, 2.6, 37.72], [3.4, 3.1, 37.71], [4.67, 0.81, 36.74], [1.87, 0.3, 36.74], [3.46, 13.21, 36.0], [0.66, 1.7, 35.99], [2.24, 2.6, 35.25], [5.04, 3.1, 35.25], [0.72, 0.81, 34.27], [3.51, 0.3, 34.27], [5.1, 13.21, 33.53], [2.31, 1.7, 33.53], [3.83, 2.62, 32.8], [1.06, 3.13, 32.77], [2.3, 0.78, 31.82], [5.12, 0.31, 31.82], [1.08, 13.2, 30.97], [3.83, 1.57, 31.1], [5.42, 2.69, 30.42], [2.64, 3.09, 30.32], [3.92, 0.76, 29.45], [1.01, 0.29, 29.36], [2.91, 13.18, 28.47], [5.57, 1.88, 28.83], [1.42, 2.47, 27.95], [4.16, 2.75, 27.89], [3.82, 5.3, 46.56], [1.03, 5.0, 46.56], [2.48, 4.24, 45.77], [5.27, 6.06, 45.77], [1.35, 7.23, 45.13], [4.15, 7.68, 45.13], [5.41, 5.36, 44.11], [2.62, 4.94, 44.11], [4.22, 3.89, 43.43], [1.43, 6.42, 43.43], [2.96, 7.23, 42.66], [0.16, 7.68, 42.65], [1.45, 5.41, 41.68], [4.24, 4.9, 41.68], [0.18, 4.01, 40.93], [2.97, 6.31, 40.92], [4.55, 7.2, 40.18], [1.76, 7.71, 40.18], [3.03, 5.41, 39.2], [0.23, 4.9, 39.2], [1.82, 4.01, 38.46], [4.61, 6.31, 38.46], [0.6, 7.2, 37.72], [3.4, 7.71, 37.71], [4.67, 5.41, 36.74], [1.87, 4.9, 36.74], [3.46, 4.01, 36.0], [0.66, 6.31, 35.99], [2.24, 7.2, 35.25], [5.04, 7.71, 35.25], [0.72, 5.41, 34.27], [3.51, 4.9, 34.27], [5.1, 4.01, 33.53], [2.31, 6.31, 33.53], [3.87, 7.17, 32.76], [1.07, 7.71, 32.77], [2.34, 5.39, 31.79], [5.12, 4.93, 31.8], [1.18, 4.02, 31.02], [3.93, 6.18, 31.09], [5.5, 7.21, 30.34], [2.72, 7.65, 30.37], [3.97, 5.32, 29.24], [1.15, 4.91, 29.27], [2.87, 3.94, 28.58], [0.11, 6.51, 28.7], [1.51, 7.32, 27.87], [4.27, 7.57, 27.89], [3.82, 9.91, 46.56], [1.03, 9.61, 46.56], [2.48, 8.84, 45.77], [5.27, 10.67, 45.77], [1.35, 11.83, 45.13], [4.15, 12.28, 45.13], [5.41, 9.97, 44.11], [2.62, 9.54, 44.11], [4.22, 8.49, 43.43], [1.43, 11.02, 43.43], [2.96, 11.83, 42.66], [0.16, 12.28, 42.65], [1.45, 10.01, 41.68], [4.24, 9.5, 41.68], [0.18, 8.61, 40.93], [2.97, 10.91, 40.92], [4.55, 11.81, 40.18], [1.76, 12.31, 40.18], [3.03, 10.01, 39.2], [0.23, 9.51, 39.2], [1.82, 8.61, 38.46], [4.61, 10.91, 38.46], [0.6, 11.81, 37.72], [3.4, 12.31, 37.71], [4.67, 10.01, 36.74], [1.87, 9.51, 36.74], [3.46, 8.61, 36.0], [0.66, 10.91, 35.99], [2.24, 11.81, 35.25], [5.04, 12.31, 35.25], [0.72, 10.01, 34.27], [3.51, 9.51, 34.27], [5.1, 8.61, 33.53], [2.31, 10.91, 33.53], [3.84, 11.8, 32.76], [1.04, 12.29, 32.79], [2.33, 10.0, 31.79], [5.13, 9.5, 31.81], [1.08, 8.76, 31.11], [3.86, 10.99, 30.96], [5.49, 11.77, 30.33], [2.69, 12.31, 30.31], [3.93, 9.97, 29.33], [1.19, 9.5, 29.32], [2.91, 8.44, 28.8], [0.14, 10.94, 28.56], [1.48, 11.94, 27.94], [4.34, 12.29, 27.96]], "relaxed_positions_A": [[2.87, 1.94, 7.33], [1.74, 6.78, 7.2], [3.39, 4.45, 7.5], [0.62, 3.23, 8.07], [2.85, 5.93, 8.28], [1.46, 0.1, 8.54], [4.24, 1.82, 9.53], [0.0, 2.98, 9.69], [2.1, 5.57, 9.85], [4.93, 4.43, 10.47], [1.33, 2.36, 10.7], [2.8, 0.08, 10.97], [2.79, 4.14, 12.24], [4.29, 1.88, 12.48], [3.49, 6.72, 12.73], [0.69, 5.65, 13.21], [0.0, 1.25, 13.52], [1.3, 2.44, 13.75], [4.29, 4.08, 14.56], [0.0, 5.27, 14.79], [4.9, 0.87, 15.11], [4.9, 6.7, 15.58], [1.3, 4.64, 15.83], [2.79, 2.38, 16.07], [2.79, 6.4, 17.35], [4.29, 4.14, 17.59], [0.69, 2.08, 17.84], [3.49, 1.01, 18.32], [0.0, 3.51, 18.63], [1.3, 4.7, 18.86], [4.29, 6.34, 19.67], [2.79, 0.62, 19.9], [4.9, 3.13, 20.22], [2.1, 2.06, 20.69], [1.3, 6.9, 20.94], [2.79, 4.64, 21.18], [5.5, 1.72, 22.63], [4.24, 6.13, 22.87], [0.72, 4.15, 22.9], [3.9, 2.34, 24.96], [0.15, 5.63, 23.7], [4.33, 13.46, 23.76], [1.23, 1.91, 25.19], [2.64, 2.28, 26.16], [5.44, 5.36, 25.4], [2.55, 4.13, 26.64], [2.85, 0.52, 26.89], [0.16, 13.27, 25.97], [0.08, 8.84, 7.33], [4.53, 13.68, 7.2], [0.6, 11.35, 7.5], [3.41, 10.13, 8.07], [0.05, 12.84, 8.28], [4.26, 7.01, 8.54], [1.45, 8.73, 9.53], [2.79, 9.88, 9.69], [4.89, 12.48, 9.85], [2.14, 11.34, 10.47], [4.12, 9.27, 10.7], [0.01, 6.99, 10.97], [0.0, 11.04, 12.24], [1.5, 8.78, 12.48], [0.69, 13.62, 12.73], [3.49, 12.55, 13.21], [2.79, 8.15, 13.52], [4.09, 9.34, 13.75], [1.5, 10.98, 14.56], [2.79, 12.17, 14.79], [2.1, 7.77, 15.11], [2.1, 13.6, 15.58], [4.09, 11.54, 15.83], [0.0, 9.28, 16.07], [0.0, 13.3, 17.35], [1.5, 11.04, 17.59], [3.49, 8.98, 17.84], [0.69, 7.91, 18.32], [2.79, 10.41, 18.63], [4.09, 11.6, 18.86], [1.5, 13.24, 19.67], [0.0, 7.53, 19.9], [2.1, 10.03, 20.22], [4.9, 8.96, 20.69], [4.09, 13.8, 20.94], [0.0, 11.55, 21.18], [2.95, 8.59, 22.49], [1.5, 13.49, 22.88], [3.13, 11.18, 22.45], [0.11, 10.71, 23.83], [2.84, 12.54, 23.55], [1.55, 6.69, 23.59], [4.83, 8.18, 24.66], [0.29, 9.52, 25.12], [2.37, 11.97, 25.13], [5.43, 10.21, 26.71], [1.95, 8.96, 25.09], [2.98, 6.52, 25.83], [3.81, 0.7, 46.55], [1.02, 0.4, 46.55], [2.46, 13.45, 45.77], [5.26, 1.46, 45.77], [1.34, 2.63, 45.12], [4.13, 3.08, 45.12], [5.4, 0.77, 44.11], [2.61, 0.34, 44.11], [4.21, 13.09, 43.43], [1.41, 1.82, 43.43], [2.94, 2.63, 42.65], [0.15, 3.08, 42.65], [1.43, 0.81, 41.68], [4.23, 0.3, 41.68], [0.16, 13.21, 40.92], [2.96, 1.71, 40.92], [4.53, 2.61, 40.18], [1.74, 3.11, 40.18], [3.02, 0.81, 39.2], [0.22, 0.3, 39.2], [1.8, 13.21, 38.46], [4.6, 1.71, 38.45], [0.59, 2.61, 37.71], [3.38, 3.11, 37.71], [4.66, 0.81, 36.73], [1.86, 0.3, 36.73], [3.44, 13.21, 35.99], [0.65, 1.71, 35.99], [2.23, 2.61, 35.25], [5.02, 3.11, 35.25], [0.71, 0.81, 34.27], [3.5, 0.3, 34.27], [5.08, 13.21, 33.53], [2.29, 1.71, 33.52], [3.84, 2.62, 32.79], [1.06, 3.13, 32.77], [2.3, 0.78, 31.82], [5.11, 0.31, 31.82], [1.08, 13.19, 30.98], [3.83, 1.58, 31.1], [5.43, 2.68, 30.41], [2.64, 3.08, 30.32], [3.93, 0.75, 29.45], [1.02, 0.29, 29.36], [2.91, 13.19, 28.46], [5.58, 1.87, 28.83], [1.43, 2.47, 27.96], [4.16, 2.75, 27.88], [3.81, 5.31, 46.55], [1.02, 5.01, 46.55], [2.46, 4.24, 45.77], [5.26, 6.07, 45.77], [1.34, 7.23, 45.12], [4.13, 7.68, 45.12], [5.4, 5.37, 44.11], [2.61, 4.95, 44.11], [4.21, 3.89, 43.43], [1.41, 6.42, 43.43], [2.94, 7.23, 42.65], [0.15, 7.68, 42.65], [1.43, 5.41, 41.68], [4.23, 4.9, 41.68], [0.16, 4.01, 40.92], [2.96, 6.31, 40.92], [4.53, 7.21, 40.18], [1.74, 7.71, 40.18], [3.02, 5.41, 39.2], [0.22, 4.91, 39.2], [1.8, 4.01, 38.46], [4.6, 6.31, 38.45], [0.59, 7.21, 37.71], [3.38, 7.71, 37.71], [4.66, 5.41, 36.73], [1.86, 4.91, 36.73], [3.44, 4.01, 35.99], [0.65, 6.31, 35.99], [2.23, 7.21, 35.25], [5.02, 7.71, 35.25], [0.71, 5.41, 34.27], [3.5, 4.91, 34.27], [5.08, 4.01, 33.53], [2.29, 6.31, 33.52], [3.86, 7.18, 32.75], [1.07, 7.71, 32.77], [2.34, 5.4, 31.79], [5.13, 4.94, 31.8], [1.17, 4.03, 31.02], [3.93, 6.2, 31.09], [5.5, 7.22, 30.32], [2.72, 7.65, 30.36], [3.96, 5.32, 29.26], [1.14, 4.91, 29.28], [2.88, 3.93, 28.58], [0.11, 6.51, 28.69], [1.5, 7.32, 27.86], [4.26, 7.56, 27.89], [3.81, 9.91, 46.55], [1.02, 9.61, 46.55], [2.46, 8.84, 45.77], [5.26, 10.67, 45.77], [1.34, 11.83, 45.12], [4.13, 12.29, 45.12], [5.4, 9.97, 44.11], [2.61, 9.55, 44.11], [4.21, 8.49, 43.43], [1.41, 11.03, 43.43], [2.94, 11.84, 42.65], [0.15, 12.28, 42.65], [1.43, 10.02, 41.68], [4.23, 9.5, 41.68], [0.16, 8.61, 40.92], [2.96, 10.91, 40.92], [4.53, 11.81, 40.18], [1.74, 12.31, 40.18], [3.02, 10.01, 39.2], [0.22, 9.51, 39.2], [1.8, 8.61, 38.46], [4.6, 10.91, 38.45], [0.59, 11.81, 37.71], [3.38, 12.31, 37.71], [4.66, 10.01, 36.73], [1.86, 9.51, 36.73], [3.44, 8.61, 35.99], [0.65, 10.91, 35.99], [2.23, 11.81, 35.25], [5.02, 12.31, 35.25], [0.71, 10.01, 34.27], [3.5, 9.51, 34.27], [5.08, 8.61, 33.53], [2.29, 10.91, 33.52], [3.84, 11.8, 32.76], [1.04, 12.29, 32.79], [2.33, 10.0, 31.79], [5.12, 9.5, 31.81], [1.08, 8.75, 31.11], [3.86, 10.99, 30.97], [5.5, 11.76, 30.33], [2.7, 12.32, 30.32], [3.92, 9.97, 29.33], [1.18, 9.5, 29.33], [2.91, 8.45, 28.79], [0.13, 10.94, 28.55], [1.48, 11.95, 27.95], [4.34, 12.29, 27.96]], "largest_force_eV_per_A": 0.021}, "notes_on_the_results": {"warnings": ["The joined cell has rearranged, moving an atom of O in BaMoO₄ by 2.3 Å, and another search could end elsewhere."]}, "run_times": ["structure search with the learned potential PET-MAD and D3 (240 atoms): 760 s on 16 vCPUs (AMD EPYC).", "r²SCAN+rVV10 potentials and edges of a bulk crystal in our DFT code, 2 runs (6 to 12 atoms): 4 to 6 s each on 16 vCPUs (AMD EPYC).", "HSE06 band edges of a bulk crystal in our DFT code, 2 runs (6 to 12 atoms): 6 to 9 s each on 16 vCPUs (AMD EPYC).", "r²SCAN+rVV10 relaxation of a slab in our DFT code, 3 runs (96 to 240 atoms): 145 to 458 s each on 16 vCPUs (AMD EPYC).", "r²SCAN+rVV10 single point of a slab in our DFT code, 3 runs (96 to 240 atoms): 45 to 238 s each on 16 vCPUs (AMD EPYC, Intel Xeon)."]}